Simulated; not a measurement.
{"formula": "Ba2Be2O(BO3)2", "space_group": "P-6c2", "property": "band gap", "method": {"name": "HSE06, without phonons or spin–orbit coupling, but for the values that name the coupling", "program": "dft", "known_error": "In our tests on crystals other than halides to which it gave 4 to 6 eV, HSE06 missed 14 measured band gaps by 0.4 eV on average, nearly always too narrow, and 28 edges of absorption by as much, either way."}, "values": {"band_gap_eV": 5.56, "gap_type": "indirect", "valence_top_at": "K", "conduction_bottom_at": "Γ", "least_direct_gap_eV": 5.75, "least_direct_gap_at": "Γ", "band_gap_with_spin_orbit_eV": 5.53}, "structure": {"cell": {"a": 4.801, "c": 16.165}, "sites": [["Ba", "2a", 0, 0, 0], ["Ba", "2b", 0, 0, 0.25], ["Be", "4h", "1/3", "2/3", 0.0983], ["B", "4i", "2/3", "1/3", 0.1322], ["O", "2c", "1/3", "2/3", 0], ["O", "12l", 0.4135, 0.0224, 0.1337]], "relaxed_in": "r²SCAN", "starting_structure": "a guess, made by putting other elements into another crystal's structure, and relaxing or resizing it with learned potentials"}, "ground_state": {"method": "r²SCAN", "program": "dft", "energy_above_hull_meV_per_atom": 0, "band_gap_eV": 4.46, "magnetic_order": "none"}, "notes_on_the_results": {"notes": ["The gap with spin–orbit coupling is HSE06's, less the 0.03 eV that the coupling takes from the gap in r²SCAN on this structure."]}, "run_times": {"this_property": ["HSE06 single point with band energies (26 atoms, 32 k-points, bands at 3 k-points): 57 s on 16 vCPUs (Intel Xeon).", "r²SCAN+SOC single point with band energies (26 atoms, 50 k-points, with a search for the band edges over many further k-points): 58 s on 16 vCPUs (Intel Xeon).", "Together these used 31 vCPU-minutes.", "Of these, the runs added for a study of the band edges with spin–orbit coupling (methods run: r²SCAN+SOC) used 15 vCPU-minutes.", "A calculation may also rest on runs that weren't added for it."]}}